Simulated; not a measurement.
{"formula": "V9S8", "space_group": "P1", "property": "magnetic ground state among collinear orders", "method": {"name": "r²SCAN", "program": "dft", "known_error": "On insulators without a U in our tests, it told rightly whether a magnet has a net moment or is an antiferromagnet in 124 of 135, missed measured ordered moments by 0.4 μB on average, and gave an order to 9 of 22 that really have none."}, "notes": ["The moments are spins alone, and a site's is that within a sphere whose radius is about 0.4 of its atom's shortest bond.", "A label such as V1 counts that element's sites, in the structure's order."], "caution": "Some of these results are doubtful; see the notes after them.", "structure": {"cell": {"a": 6.947, "b": 6.458, "c": 6.728, "alpha": 88.11, "beta": 75.08, "gamma": 74.64}, "sites": [["V", "1a", 0, 0, 0], ["V", "1a", 0.0207, 0.6433, 0.2393], ["V", "1a", 0.1453, 0.8147, 0.6089], ["V", "1a", 0.1752, 0.4517, 0.8481], ["V", "1a", 0.3626, 0.7282, 0.9238], ["V", "1a", 0.4865, 1.038, 0.0081], ["V", "1a", 0.5304, 0.6465, 0.2426], ["V", "1a", 0.6465, 0.819, 0.6034], ["V", "1a", 0.8101, 0.7211, 0.9191], ["S", "1a", 0.203, 0.9343, 0.2609], ["S", "1a", 0.3031, 0.0691, 0.7361], ["S", "1a", 0.3632, 0.4104, 0.1227], ["S", "1a", 0.4692, 0.5412, 0.5938], ["S", "1a", 0.6993, 0.9294, 0.2544], ["S", "1a", 0.7927, 0.0637, 0.744], ["S", "1a", 0.8723, 0.3952, 0.1158], ["S", "1a", 0.9733, 0.5381, 0.5865]], "relaxed_in": "r²SCAN", "starting_structure": "a guess, made by putting other elements into another crystal's structure, and relaxing or resizing it with learned potentials"}, "values": {"magnetic_order": "antiferromagnetic", "kind_of_order_is_decided_in_this_method": true, "net_moment_μB_per_formula_unit": 0.0, "site_moments_μB": {"V1": [1.75, -1.75], "V2": [1.63, -1.63], "V3": [1.75, -1.75], "V4": [1.76, -1.76], "V5": [1.43, -1.43], "V6": [1.62, -1.62], "V7": [1.67, -1.67], "V8": [1.6, -1.6], "V9": [1.38, -1.38]}, "list_of_orders": [{"order": "the ground state's order (spins opposed in all of the V5–V6 pairs at 2.51 Å, all of the V8–V9 pairs at 2.64 Å, all of the V1–V3 pairs at 2.75 Å, all of the V1–V2 pairs at 2.76 Å, all of the V4–V6 pairs at 3.30 Å, all of the V6–V7 pairs at 4.39 Å, all of the V5–V7 pairs at 4.44 Å and all of the V8–V9 pairs at 4.47 Å)", "energy_meV_per_magnetic_atom": -147}, {"order": "spins opposed in all of the V5–V6 pairs at 2.51 Å, all of the V8–V9 pairs at 2.64 Å, all of the V1–V3 pairs at 2.75 Å, all of the V1–V2 pairs at 2.76 Å, none of the V4–V6 pairs at 3.30 Å, none of the V6–V7 pairs at 4.39 Å, all of the V5–V7 pairs at 4.44 Å and all of the V8–V9 pairs at 4.47 Å", "energy_meV_per_magnetic_atom": -130}, {"order": "spins opposed in all of the V5–V6 pairs at 2.51 Å, none of the V8–V9 pairs at 2.64 Å, all of the V1–V3 pairs at 2.75 Å, all of the V1–V2 pairs at 2.76 Å, all of the V4–V6 pairs at 3.30 Å, all of the V6–V7 pairs at 4.39 Å, none of the V5–V7 pairs at 4.44 Å and all of the V8–V9 pairs at 4.47 Å", "energy_meV_per_magnetic_atom": -104}, {"order": "spins opposed in all of the V5–V6 pairs at 2.51 Å, all of the V8–V9 pairs at 2.64 Å, none of the V1–V3 pairs at 2.75 Å, none of the V1–V2 pairs at 2.76 Å, none of the V4–V6 pairs at 3.30 Å, none of the V6–V7 pairs at 4.39 Å, all of the V5–V7 pairs at 4.44 Å and all of the V8–V9 pairs at 4.47 Å", "energy_meV_per_magnetic_atom": 0}]}, "ground_state": {"method": "r²SCAN", "program": "dft", "energy_above_hull_meV_per_atom": 139}, "notes_on_the_results": {"notes": ["By their coarse meshes of k-points, the list's energies can be several meV off.", "The crystal's relaxation moved far from the starting structure.", "Spins are opposed in all of the V5–V6 pairs at 2.51 Å and in all of the V6–V9 pairs at 2.56 Å.", "This is the lowest state found from 68 collinear starts. The list's distances and energies, per V, are from rougher runs with fewer k-points, on one structure close to the final one. With the two compared states relaxed and with the full k-points, this state lies 49 meV per V below the state that parallel spins led to. Some spins of a parallel start turned over by themselves, so there is no relaxed parallel state to compare with. The list leaves out further states, from −94 up.", "Calculated moments can open a gap as narrow as this crystal's in one that is really a metal, as r²SCAN's do in TaSe₂, though a real gap may also be wider."]}}